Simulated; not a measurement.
{"material": "P-43n Ag₃PO₄(110) on F-43m SiC(110)", "family": "junctions of semiconductors and insulators", "design": {"substrate": "SiC", "film": "Ag3PO4", "fit": 1}, "method": "One abrupt interface between two stoichiometric slabs in vacuum, at 0 K, with the film strained to the substrate. Indices are on the axes of each space group's standard setting. Each crystal was relaxed beforehand in r²SCAN+rVV10 in VASP. The learned potential PET-MAD ranked its faces and endings, and with D3 chose the arrangement, and but for magnetic metals and some other magnets set the film's thinning and inner displacements and each slab's far face, which DFT holds as they are. r²SCAN+rVV10 in our DFT code (PAW, 480 eV, dipole correction) relaxed up to 6 Å on each side of the interface, and the same atoms of each slab alone, for up to three pairs of endings. The values are those of the pair with the highest work of separation less the cost of its two cuts, which is the potential's less what the bare slabs gain in DFT. Band edges are those of the unstrained bulk crystals in HSE06, plus any spin–orbit shift from r²SCAN in VASP, lined up by the atoms' potentials in each slab's middle, and followed to the interface along any field there.", "check_against_measurements": {"summary": "The valence offsets were compared with published measurements on 103 pairs, whatever face was measured, and the conduction offsets on 40, many of them derived from measured gaps. They were 0.91 and 0.93 eV off (root mean square). Half of the valence offsets were within 0.38 eV, but 19 missed by over 1 eV, and the worst by 3.9 eV. Sorted afterwards, those with a face that is said to be made neutral by a partly filled plane, or with a warning of a field, did no better than predicting no change, and those with a gap of over 6 eV were about 1.2 eV off. The work and the dipole are unchecked. About a fifth of the library was added after this comparison: most of its magnets, ordered alloys and semimetals, every crystal of over 24 atoms, and those with Pr, Nd or a noble gas.", "properties": {"valence offset": {"bar": "missed, with a mean error in a change of 0.92 eV, against a bar of 0.35 and 1.76 for predicting no change", "least_change_taken_as_resolved": "0.95 eV"}, "conduction offset": {"bar": "missed, with a mean error in a change of 0.70 eV, against a bar of 0.35 and 1.42 for predicting no change", "least_change_taken_as_resolved": "0.95 eV"}}}, "known_limit": "Our DFT code often warns that a k-mesh, which is shifted off Γ, lacks the crystal's symmetry. For 107 bulk crystals with that warning, the HSE06 gaps were within 0.1 eV of VASP's. Its effect on the slabs is untested.", "warnings": ["Nothing tests how far the two crystals would react in time, or whether this interface could be grown. Other faces, endings or oxygen contents can give very different values."], "caution": "Some of these results are doubtful; see the notes after them.", "substrate": {"formula": "SiC", "space_group": "F-43m", "lattice_lengths_A": [4.35, 4.35, 4.35], "face": "(110)", "cells_in_the_ending": 1, "outer_planes_before_relaxing": "SiC, SiC at 1.5 Å", "on_the_relaxed_bare_face": "each element's outermost atom lies at a depth of 0.0 Å for C and 0.2 Å for Si", "hse06_gap_eV": 2.22, "r2scan_rvv10_gap_without_spin_orbit_coupling_eV": 1.68, "spin_orbit_coupling_included": false, "bare_ionisation_energy_eV": 6.72, "bare_electron_affinity_eV": 4.49}, "film": {"formula": "Ag3PO4", "space_group": "P-43n", "lattice_lengths_A": [5.982, 5.982, 5.982], "face": "(110)", "cells_in_the_ending": 1, "outer_planes_before_relaxing": "Ag, Ag₂O₂ at 1.0 Å, P₂O₄ at 2.1 Å (the cut goes through a plane of Ag₂, and leaves it partly filled, with Ag)", "on_the_relaxed_bare_face": "each element's outermost atom lies at a depth of 0.0 Å for Ag, 0.2 Å for O and 1.3 Å for P", "note": "The lattice lengths are the unstrained crystal's, and the bare levels the strained film's.", "hse06_gap_eV": 1.77, "r2scan_rvv10_gap_without_spin_orbit_coupling_eV": 0.56, "spin_orbit_coupling_included": true, "bare_ionisation_energy_eV": 6.35, "bare_electron_affinity_eV": 4.58}, "fit": "1 cell of Ag₃PO₄(110) on 4 of SiC(110), with [001] along [1-10], in 53.5 Å² and 192 atoms; the film is strained by +2.9% and +2.9% in the plane and −4.8% along its normal", "values": {"valence_offset_eV": -0.52, "conduction_offset_eV": -0.98, "work_of_separation_J_per_m2": 2.36, "shortest_distance_across_A": 1.7, "interface_dipole_eV": -0.89, "alignment": "staggered (type II), with the lower conduction edge in Ag₃PO₄ and the higher valence edge in SiC"}, "standard_errors": {}, "definitions": {"valence_offset_eV": "The film's valence edge less the substrate's.", "conduction_offset_eV": "The film's conduction edge less the substrate's.", "work_of_separation_J_per_m2": "The energy to part the interface into two relaxed slabs, with the film still strained.", "shortest_distance_across_A": "The shortest distance between an atom of the substrate and one of the film.", "interface_dipole_eV": "How far joining raises the film's levels against the substrate's, from where a common vacuum level puts them."}, "search": ["the learned potential PET-MAD, with D3's dispersion, relaxed 32 placings, and has a work of separation of 2.42 J/m² for this one", "SiC ends, before relaxing and in one cell of its face, in SiC, SiC at 1.5 Å", "Ag₃PO₄ ends, before relaxing and in one cell of its face, in Ag, Ag₂O₂ at 1.0 Å, P₂O₄ at 2.1 Å (the cut goes through a plane of Ag₂, and leaves it partly filled, with Ag)"], "other_endings": [], "bonding": "shortest distance across 1.70 Å (O–Si, the film's atom first); contacts within 1.17 times their covalent radii and 0.7 Å of both atoms' shortest: O–Si 3.7 per nm² at 1.70–1.71 Å, Ag–C 7.5 per nm² at 2.29–2.57 Å, Ag–Si 5.6 per nm² at 2.52–2.70 Å", "structure": {"cell_A": [[6.152, 0.0, 0.0], [0.0, 8.701, 0.0], [0.0, 0.0, 56.0]], "symbols": "Si C Si C Si C Si C Si C Si C Si C Si C Si C Si C Si C Si C Si C Si C Si C Si C Si C Si C Si C Si C Si C Si C Si C Si C Si C Si C Si C Si C Si C Si C Si C Si C Si C Si C Si C Si C Si C Si C Si C Si C Si C Si C Si C Si C Si C Si C Si C Si C Ag O O Ag Ag P P O O O O Ag Ag O O Ag Ag O O Ag Ag P P O O O O Ag Ag O O Ag Ag O O Ag Ag P P O O O O Ag Ag O O Ag Ag O O Ag Ag P P O O O O Ag Ag O O Ag Ag O O Ag Ag P P O O O O Ag Ag O O Ag Ag O O Ag Ag P P O O O O Ag Ag O O Ag", "substrate_atoms": 96, "positions_from_the_learned_potential_A": [[1.53, 1.95, 7.56], [6.15, 1.13, 7.32], [6.15, 0.0, 8.79], [1.54, 3.29, 8.83], [1.54, 2.17, 10.4], [6.15, 1.08, 10.37], [6.15, 0.0, 11.91], [1.54, 3.27, 11.92], [1.54, 2.18, 13.45], [0.0, 1.09, 13.45], [0.0, 0.0, 14.99], [1.54, 3.26, 14.99], [1.54, 2.18, 16.53], [0.0, 1.09, 16.53], [0.0, 0.0, 18.07], [1.54, 3.26, 18.07], [1.54, 2.18, 19.61], [6.15, 1.09, 19.61], [0.01, 0.0, 21.16], [1.54, 3.27, 21.13], [1.53, 2.2, 22.7], [0.01, 1.11, 22.69], [0.02, 8.67, 24.2], [1.59, 3.31, 24.17], [1.53, 6.3, 7.56], [6.15, 5.48, 7.32], [6.15, 4.35, 8.79], [1.54, 7.64, 8.83], [1.54, 6.52, 10.4], [6.15, 5.43, 10.37], [6.15, 4.35, 11.91], [1.54, 7.62, 11.92], [1.54, 6.53, 13.45], [0.0, 5.44, 13.45], [0.0, 4.35, 14.99], [1.54, 7.61, 14.99], [1.54, 6.53, 16.53], [0.0, 5.44, 16.53], [0.0, 4.35, 18.07], [1.54, 7.61, 18.07], [1.54, 6.52, 19.6], [6.15, 5.44, 19.6], [6.15, 4.34, 21.13], [1.54, 7.6, 21.12], [1.53, 6.51, 22.68], [6.14, 5.43, 22.68], [0.03, 4.18, 24.11], [1.5, 7.61, 24.13], [4.61, 1.95, 7.56], [3.07, 1.13, 7.32], [3.08, 0.0, 8.79], [4.61, 3.29, 8.83], [4.61, 2.17, 10.4], [3.07, 1.08, 10.37], [3.08, 0.0, 11.91], [4.61, 3.27, 11.92], [4.61, 2.18, 13.45], [3.08, 1.09, 13.45], [3.08, 0.0, 14.99], [4.61, 3.26, 14.99], [4.61, 2.18, 16.53], [3.08, 1.09, 16.53], [3.08, 0.0, 18.07], [4.61, 3.26, 18.07], [4.61, 2.17, 19.6], [3.08, 1.09, 19.59], [3.07, 8.69, 21.12], [4.61, 3.26, 21.12], [4.62, 2.17, 22.68], [3.06, 1.11, 22.63], [3.05, 8.56, 24.01], [4.61, 3.27, 24.15], [4.61, 6.3, 7.56], [3.07, 5.48, 7.32], [3.08, 4.35, 8.79], [4.61, 7.64, 8.83], [4.61, 6.52, 10.4], [3.07, 5.43, 10.37], [3.08, 4.35, 11.91], [4.61, 7.62, 11.92], [4.61, 6.53, 13.45], [3.08, 5.44, 13.45], [3.08, 4.35, 14.99], [4.61, 7.61, 14.99], [4.61, 6.53, 16.53], [3.08, 5.44, 16.53], [3.08, 4.35, 18.07], [4.61, 7.61, 18.07], [4.62, 6.53, 19.61], [3.08, 5.44, 19.6], [3.08, 4.35, 21.15], [4.62, 7.61, 21.15], [4.61, 6.52, 22.73], [3.08, 5.46, 22.7], [3.1, 4.3, 24.18], [4.63, 7.7, 24.17], [6.03, 2.27, 48.68], [5.55, 4.7, 48.36], [2.3, 0.37, 48.44], [0.4, 8.29, 47.97], [3.62, 5.71, 47.93], [0.5, 4.84, 47.29], [3.44, 0.44, 47.41], [4.18, 1.8, 47.48], [4.47, 7.99, 47.64], [1.45, 6.04, 47.55], [1.37, 3.54, 47.26], [3.69, 3.53, 46.19], [0.77, 1.76, 46.06], [5.96, 5.01, 45.9], [2.85, 0.3, 45.96], [5.62, 7.1, 45.32], [2.57, 6.9, 45.33], [5.93, 0.45, 44.49], [2.84, 4.83, 44.48], [0.7, 3.79, 44.1], [3.78, 1.53, 44.18], [0.68, 0.46, 43.22], [3.75, 4.81, 43.21], [4.64, 6.08, 43.17], [4.64, 3.55, 43.26], [1.56, 1.73, 43.26], [1.57, 7.9, 43.17], [3.8, 8.05, 42.27], [0.72, 5.94, 42.26], [5.92, 0.49, 41.96], [2.85, 4.78, 41.95], [5.42, 2.63, 41.2], [2.35, 2.64, 41.2], [5.93, 4.78, 40.45], [2.84, 0.49, 40.44], [0.72, 8.05, 40.14], [3.8, 5.94, 40.14], [0.68, 4.81, 39.19], [3.75, 0.46, 39.19], [4.64, 1.73, 39.15], [4.64, 7.9, 39.23], [1.56, 6.08, 39.23], [1.57, 3.55, 39.14], [3.8, 3.7, 38.24], [0.72, 1.59, 38.24], [5.92, 4.84, 37.94], [2.85, 0.43, 37.93], [5.42, 6.98, 37.17], [2.35, 6.99, 37.18], [5.93, 0.43, 36.43], [2.84, 4.84, 36.41], [0.72, 3.7, 36.11], [3.8, 1.59, 36.12], [0.68, 0.46, 35.17], [3.75, 4.81, 35.16], [4.64, 6.08, 35.12], [4.64, 3.55, 35.21], [1.56, 1.73, 35.21], [1.57, 7.9, 35.12], [3.8, 8.05, 34.22], [0.72, 5.94, 34.21], [5.92, 0.49, 33.91], [2.85, 4.78, 33.9], [5.42, 2.63, 33.15], [2.35, 2.64, 33.15], [5.93, 4.78, 32.4], [2.84, 0.49, 32.39], [0.72, 8.05, 32.08], [3.8, 5.94, 32.09], [0.68, 4.81, 31.14], [3.75, 0.46, 31.13], [4.64, 1.73, 31.09], [4.64, 7.9, 31.18], [1.56, 6.08, 31.18], [1.57, 3.55, 31.09], [3.78, 3.87, 30.22], [0.69, 1.55, 30.18], [5.92, 4.85, 29.88], [2.82, 0.42, 29.88], [5.88, 7.09, 29.23], [2.69, 6.97, 29.19], [5.83, 0.47, 28.14], [2.74, 4.99, 28.11], [0.73, 3.98, 27.47], [3.89, 1.72, 28.32], [0.8, 0.58, 27.09], [3.88, 4.92, 27.07], [4.88, 6.08, 27.23], [4.62, 3.59, 27.19], [1.67, 1.82, 27.35], [1.63, 7.99, 27.16], [3.79, 7.92, 26.3], [0.63, 6.23, 25.72], [0.11, 0.78, 25.68], [3.18, 5.12, 25.67], [3.38, 1.95, 25.59]], "relaxed_positions_A": [[1.53, 1.95, 7.56], [6.15, 1.13, 7.32], [6.15, 0.0, 8.79], [1.54, 3.29, 8.83], [1.54, 2.17, 10.4], [6.15, 1.08, 10.37], [6.15, 0.0, 11.91], [1.54, 3.27, 11.92], [1.54, 2.18, 13.45], [0.0, 1.09, 13.45], [0.0, 0.0, 14.99], [1.54, 3.26, 14.99], [1.54, 2.18, 16.53], [0.0, 1.09, 16.53], [0.0, 0.0, 18.07], [1.54, 3.26, 18.07], [1.54, 2.18, 19.61], [6.15, 1.09, 19.61], [0.01, 0.0, 21.16], [1.54, 3.27, 21.14], [1.54, 2.2, 22.71], [0.02, 1.11, 22.71], [0.02, 8.68, 24.2], [1.6, 3.29, 24.21], [1.53, 6.3, 7.56], [6.15, 5.48, 7.32], [6.15, 4.35, 8.79], [1.54, 7.64, 8.83], [1.54, 6.52, 10.4], [6.15, 5.43, 10.37], [6.15, 4.35, 11.91], [1.54, 7.62, 11.92], [1.54, 6.53, 13.45], [0.0, 5.44, 13.45], [0.0, 4.35, 14.99], [1.54, 7.61, 14.99], [1.54, 6.53, 16.53], [0.0, 5.44, 16.53], [0.0, 4.35, 18.07], [1.54, 7.61, 18.07], [1.54, 6.53, 19.6], [6.15, 5.44, 19.6], [6.15, 4.34, 21.13], [1.54, 7.61, 21.13], [1.53, 6.51, 22.68], [6.15, 5.43, 22.69], [0.05, 4.18, 24.11], [1.5, 7.61, 24.15], [4.61, 1.95, 7.56], [3.07, 1.13, 7.32], [3.08, 0.0, 8.79], [4.61, 3.29, 8.83], [4.61, 2.17, 10.4], [3.07, 1.08, 10.37], [3.08, 0.0, 11.91], [4.61, 3.27, 11.92], [4.61, 2.18, 13.45], [3.08, 1.09, 13.45], [3.08, 0.0, 14.99], [4.61, 3.26, 14.99], [4.61, 2.18, 16.53], [3.08, 1.09, 16.53], [3.08, 0.0, 18.07], [4.61, 3.26, 18.07], [4.62, 2.18, 19.6], [3.08, 1.09, 19.6], [3.08, 8.69, 21.12], [4.61, 3.26, 21.13], [4.63, 2.18, 22.69], [3.07, 1.12, 22.64], [3.04, 8.58, 24.02], [4.62, 3.28, 24.17], [4.61, 6.3, 7.56], [3.07, 5.48, 7.32], [3.08, 4.35, 8.79], [4.61, 7.64, 8.83], [4.61, 6.52, 10.4], [3.07, 5.43, 10.37], [3.08, 4.35, 11.91], [4.61, 7.62, 11.92], [4.61, 6.53, 13.45], [3.08, 5.44, 13.45], [3.08, 4.35, 14.99], [4.61, 7.61, 14.99], [4.61, 6.53, 16.53], [3.08, 5.44, 16.53], [3.08, 4.35, 18.07], [4.61, 7.61, 18.07], [4.62, 6.53, 19.62], [3.08, 5.44, 19.61], [3.08, 4.36, 21.16], [4.63, 7.61, 21.17], [4.62, 6.52, 22.74], [3.08, 5.46, 22.71], [3.11, 4.3, 24.18], [4.62, 7.71, 24.2], [6.07, 2.26, 48.71], [5.59, 4.68, 48.39], [2.34, 0.35, 48.47], [0.43, 8.28, 48.0], [3.65, 5.7, 47.96], [0.54, 4.82, 47.32], [3.47, 0.43, 47.44], [4.21, 1.78, 47.51], [4.5, 7.98, 47.67], [1.48, 6.02, 47.58], [1.4, 3.53, 47.29], [3.72, 3.52, 46.22], [0.8, 1.75, 46.09], [6.0, 4.99, 45.93], [2.89, 0.28, 45.99], [5.65, 7.08, 45.35], [2.61, 6.88, 45.36], [5.96, 0.44, 44.52], [2.88, 4.82, 44.51], [0.73, 3.78, 44.13], [3.81, 1.52, 44.21], [0.71, 0.45, 43.25], [3.79, 4.8, 43.24], [4.68, 6.07, 43.2], [4.68, 3.53, 43.29], [1.6, 1.72, 43.29], [1.61, 7.89, 43.2], [3.83, 8.04, 42.3], [0.76, 5.93, 42.29], [5.95, 0.48, 41.99], [2.88, 4.77, 41.98], [5.46, 2.62, 41.23], [2.38, 2.63, 41.23], [5.96, 4.77, 40.48], [2.87, 0.48, 40.47], [0.75, 8.04, 40.17], [3.83, 5.93, 40.17], [0.71, 4.8, 39.22], [3.79, 0.45, 39.22], [4.68, 1.72, 39.18], [4.68, 7.88, 39.26], [1.6, 6.07, 39.26], [1.61, 3.54, 39.17], [3.83, 3.69, 38.27], [0.76, 1.58, 38.27], [5.95, 4.83, 37.97], [2.88, 0.42, 37.96], [5.46, 6.97, 37.2], [2.38, 6.98, 37.21], [5.96, 0.42, 36.46], [2.87, 4.83, 36.44], [0.75, 3.69, 36.14], [3.83, 1.58, 36.15], [0.71, 0.45, 35.2], [3.79, 4.8, 35.19], [4.68, 6.07, 35.15], [4.68, 3.53, 35.24], [1.6, 1.72, 35.24], [1.61, 7.89, 35.15], [3.83, 8.04, 34.25], [0.76, 5.93, 34.24], [5.95, 0.48, 33.94], [2.88, 4.77, 33.93], [5.46, 2.62, 33.18], [2.38, 2.63, 33.18], [5.96, 4.77, 32.43], [2.87, 0.48, 32.42], [0.75, 8.04, 32.11], [3.83, 5.93, 32.12], [0.71, 4.8, 31.17], [3.79, 0.45, 31.16], [4.68, 1.72, 31.12], [4.68, 7.88, 31.21], [1.6, 6.07, 31.21], [1.61, 3.54, 31.12], [3.79, 3.86, 30.22], [0.7, 1.54, 30.14], [5.94, 4.83, 29.92], [2.86, 0.41, 29.92], [5.82, 7.05, 29.24], [2.65, 6.99, 29.19], [5.72, 0.36, 28.11], [2.76, 5.01, 28.15], [0.72, 4.0, 27.57], [3.85, 1.72, 28.31], [0.74, 0.56, 27.13], [3.88, 4.9, 27.09], [4.91, 6.03, 27.23], [4.59, 3.55, 27.2], [1.55, 1.81, 27.5], [1.62, 8.0, 27.16], [3.8, 7.89, 26.33], [0.62, 6.24, 25.77], [0.12, 0.79, 25.7], [3.17, 5.1, 25.7], [3.28, 1.92, 25.6]], "largest_force_eV_per_A": 0.042}, "notes_on_the_results": {"warnings": ["Ag₃PO₄'s bare levels, and so the dipole, are those of its partly filled plane, and may be far from a real surface's. So may the line-up, where the crystals hardly bond.", "The joined cell has rearranged, moving an atom of Ag in Ag₃PO₄ by 1.2 Å, and another search could end elsewhere."]}, "run_times": ["structure search with the learned potential PET-MAD and D3 (192 atoms): 464 s on 16 vCPUs (AMD EPYC).", "r²SCAN+rVV10 potentials and edges of a bulk crystal in our DFT code, 2 runs (2 to 16 atoms): 6 to 12 s each on 16 vCPUs (Intel Xeon).", "HSE06 band edges of a bulk crystal in our DFT code, 2 runs (2 to 16 atoms): 8 to 15 s each on 16 vCPUs (AMD EPYC, Intel Xeon).", "r²SCAN+rVV10 relaxation of a slab in our DFT code, 3 runs (96 to 192 atoms): 39 to 624 s each on 16 vCPUs (AMD EPYC).", "r²SCAN+rVV10 single point of a slab in our DFT code, 3 runs (96 to 192 atoms): 37 to 525 s each on 16 vCPUs (Intel Xeon)."]}